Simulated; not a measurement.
{"property": "cleavage", "host": "Ga2O3", "host_structure": "β-gallia-type", "plane": "(1 1 1)", "series": ["The cleavage of β-gallia-type Ga2O3", "The cleavage of β-gallia-type crystals on (1 1 1)"], "definition": "The work of separation is the energy to part the crystal at a cut, per unit area, and so is the sum of the two new faces' energies. The rigid one moves the two sides apart with no atom relaxed, and the traction is its slope with the opening. The cut is the one with the lowest relaxed work that was found in the plane's own cell, and the lowest work also counts any wider cell that was searched. Griffith's toughness is the stress intensity at which a sharp mode-I crack on this plane releases the lowest work, by anisotropic elasticity in plane strain. It is given as a range over the directions of the crack's front. It leaves out lattice trapping and plastic flow, so a ductile metal's real toughness is far higher. The z axis is the plane's normal, so a slab's upper face is (1 1 1).", "method": "r²SCAN in VASP 6.6.1 (a patched build), on 70 atoms that are 17.9 Å thick, in a cell of 6.32 × 6.57 Å at 85°, with about 12.5 Å of vacuum once they're apart. The learned potential PET-MAD ranked 21 cuts of the plane's own cell, and searched the lowest for other forms, in 184 relaxations from shakes and bursts of heat. No wider cell was searched. r²SCAN then relaxed the starts that are listed, and every value and structure here is DFT's. No atom was added or removed, and a reconstruction of a longer period would be missed. Forms in which N or O pairs as in a molecule were left out, where there was any other. Proposed forms in which a layer peels off were left out, since in a metastable crystal they begin another phase. So were clean faces on which the search's heat or hard shakes had put an atom on another element's site, or sunk one metal below another, which takes diffusion. The slab's middle, with 18 of its atoms, was held as in the crystal. The rest was relaxed on 5 k-points, and the energy is on 12 k-points, with Gaussian smearing of 0.07 eV and, where its faces differ, a dipole correction. A relaxation had that only if the slab has a gap and its two vacuum levels differ by over 1 eV. The closed cell has the same points in the plane, and its cut was opened by lengthening its third vector. All values are from plane waves to 600 eV and the PAW datasets Ga_h and O_GW_new. Stresses were corrected for the basis's Pulay stress. Moments, parallel on each face, were tried on the atoms that lose bonds, in the rigid cut and in any low slab with a gap under 0.6 eV. A magnetic state is given if it's over 4 meV lower, so where moments are just setting in, a traction can be too high by a few per cent of the peak. PBEsol and r²SCAN+rVV10 repeated the key energies, and the traction at r²SCAN's peak, as single points on its structures, strained to their own lattices, but for r²SCAN+rVV10, which is on r²SCAN's. HSE06 repeated the relaxed work on the unstrained structures and 6 k-points, with r²SCAN's change to the finer mesh added. The other functionals had the starting moments of r²SCAN's magnetic states, and tried no others. Bader's charges are from critic2. Neighbours are listed out to 2.25 Å, or to 1.22 times the nearest one's distance if that is more, and gaps are those on the k-mesh. There is no spin–orbit coupling, zero-point motion or temperature.", "known_errors": "On the cases calculated so far, the main method missed its check against published measurements, most of them taken from abstracts or at second hand: Griffith's toughness was off by 31% (0.18 MPa√m) at the median of 37 measured planes of brittle crystals, and too low in 25, and the order was right in 92% of the pairs whose measurements differ by over 30%. The plane of lowest toughness was one that is seen to cleave most readily in 36 of 47 crystals. In a sample of planes, a finer k-mesh or a thicker slab moved the work by under 1%, but by 3% where a face reconstructs deeply. Single points in a second code, our DFT code, on the same structures gave most works within 2%, and all within about 4%. With dispersion a slab still attracts its images: twice the vacuum raised such functionals' works by up to 0.013 J/m², which is 3% of a layered crystal's. A harder search of the wider cells was then added wherever a wider form competes, except in metallic elements, but such a plane may have a still lower one. The traction is that of the cut of the lowest rigid work, and on the learned potential another cut's peak is over 10% lower in 4% of planes.", "doubts": ["Some of these results are doubtful; see the notes after them."], "rigid_work_of_separation_J_per_m2": {"r2SCAN": 4.09, "PBEsol": 3.78, "r2SCAN+rVV10": 4.51}, "relaxed_work_of_separation_J_per_m2": {"r2SCAN": 3.07, "PBEsol": 2.79, "r2SCAN+rVV10": 3.49, "HSE06": 2.82}, "agreement_on_the_lowest_work": "The methods span 0.7 J/m², or 23% of their mean size.", "peak_traction_GPa": {"r2SCAN": 33.6, "PBEsol": 31.8, "r2SCAN+rVV10": 35.0}, "agreement_on_the_traction": "The methods span 3.2 GPa, or 10% of their mean size.", "opening_at_the_peak_r2SCAN_ang": 0.45, "Griffith_toughness_r2SCAN_MPa_sqrt_m": [0.84, 0.89], "stiffness_along_the_normal_r2SCAN_GPa": 310, "cut": {"bonds_broken_in_the_cell": "2 Ga–O of 1.84 Å, 2 Ga–O of 1.95 Å, 2 Ga–O of 2.08 Å", "outermost_atoms": "2 O on both faces", "gap_between_its_atomic_planes_ang": 1.16, "bonds_broken_per_nm2": 14.5, "rigid_work_per_broken_bond_r2SCAN_eV": 1.76}, "perfect_crystal_r2SCAN": {"space_group": "C2/m (12)", "conventional_cell_to_which_the_indices_refer": {"a_ang": 12.273, "b_ang": 3.045, "c_ang": 5.818, "beta": 103.79}, "gap_eV": 2.96, "atoms": [{"element": "O", "neighbours_ang": "1 Ga at 1.837, 2 Ga at 1.947", "bader_charge_e": -1.3}, {"element": "O", "neighbours_ang": "1 Ga at 1.871, 1 Ga at 2.016, 2 Ga at 2.078", "bader_charge_e": -1.31}, {"element": "O", "neighbours_ang": "2 Ga at 1.841, 1 Ga at 1.941", "bader_charge_e": -1.3}, {"element": "Ga", "neighbours_ang": "3 O at 1.840, 1 O at 1.871", "bader_charge_e": 1.91}, {"element": "Ga", "neighbours_ang": "3 O at 1.945, 1 O at 2.016, 2 O at 2.078", "bader_charge_e": 2.01}]}, "rigid_opening_r2SCAN": {"columns": ["opening_ang", "energy_J_per_m2", "traction_GPa", "gap_eV"], "rows": ["0 | 0.0 | 0.03 | 2.96", "0.15 | 0.192 | 22.7 | 2.81", "0.3 | 0.614 | 32.0 | 2.59", "0.45 | 1.109 | 33.6 | 2.36", "0.6 | 1.599 | 31.5 | 2.13", "0.8 | 2.18 | 26.4 | 1.86", "1.05 | 2.756 | 19.8 | 1.57", "1.4 | 3.302 | 12.0 | 1.28", "1.9 | 3.727 | 5.62 | 1.05", "2.6 | 3.969 | 1.97 | 0.96", "3.6 | 4.065 | 0.49 | 0.98", "apart | 4.093 | – | 1.02"]}, "starts_on_the_coarser_mesh_r2SCAN": [{"start": "the rigid cut", "work_J_per_m2": 3.08}, {"start": "the rigid cut", "cut": {"bonds_broken_in_the_cell": "2 Ga–O of 1.84 Å, 1 Ga–O of 1.87 Å, 1 Ga–O of 1.94 Å, 2 Ga–O of 1.95 Å, 1 Ga–O of 2.02 Å, 2 Ga–O of 2.08 Å", "outermost_atoms": "1 O on both faces", "shape": "the sides interlock by 1.25 Å"}, "ended": "unconverged"}, {"start": "the potential's lowest", "work_J_per_m2": 3.07, "ended": "as the one given"}, {"start": "a shake of the best", "work_J_per_m2": 3.07}], "relaxed_slab_r2SCAN": {"slab_gap_eV": 1.9, "ionisation_energy_of_the_highest_filled_level_which_may_be_a_surface_state_eV": {"upper_face": 6.74, "lower_face": 7.0}, "outermost_atoms_of_the_upper_face": [{"element": "O", "depth_ang": 0.0, "moved_outwards_ang": 0.2, "moved_sideways_ang": 0.24, "neighbours_ang": "2 Ga at 1.796", "bader_charge_e": -1.24}, {"element": "O", "depth_ang": 0.16, "moved_outwards_ang": 0.01, "moved_sideways_ang": 0.31, "neighbours_ang": "1 Ga at 1.814, 1 Ga at 1.873, 1 Ga at 2.125", "bader_charge_e": -1.22}, {"element": "O", "depth_ang": 0.38, "moved_outwards_ang": -0.24, "moved_sideways_ang": 0.41, "neighbours_ang": "1 Ga at 1.876, 1 Ga at 1.932, 1 Ga at 1.992", "bader_charge_e": -1.27}, {"element": "Ga", "depth_ang": 0.85, "moved_outwards_ang": -0.08, "moved_sideways_ang": 0.38, "neighbours_ang": "1 O at 1.801, 1 O at 1.873, 2 O at 1.968", "bader_charge_e": 1.92}, {"element": "Ga", "depth_ang": 0.88, "moved_outwards_ang": -0.34, "moved_sideways_ang": 0.98, "neighbours_ang": "1 O at 1.782, 1 O at 1.814, 1 O at 1.992", "bader_charge_e": 1.89}], "outermost_atoms_of_the_lower_face": [{"element": "O", "depth_ang": 0.0, "moved_outwards_ang": 0.18, "moved_sideways_ang": 0.33, "neighbours_ang": "2 Ga at 1.806", "bader_charge_e": -1.25}, {"element": "O", "depth_ang": 0.13, "moved_outwards_ang": -0.02, "moved_sideways_ang": 0.13, "neighbours_ang": "2 Ga at 1.814", "bader_charge_e": -1.27}, {"element": "O", "depth_ang": 0.15, "moved_outwards_ang": -0.02, "moved_sideways_ang": 0.06, "neighbours_ang": "1 Ga at 1.781, 1 Ga at 1.967, 1 Ga at 1.983", "bader_charge_e": -1.23}, {"element": "Ga", "depth_ang": 0.72, "moved_outwards_ang": -0.21, "moved_sideways_ang": 0.23, "neighbours_ang": "2 O at 1.780, 1 O at 1.849", "bader_charge_e": 1.84}, {"element": "Ga", "depth_ang": 0.82, "moved_outwards_ang": -0.08, "moved_sideways_ang": 0.12, "neighbours_ang": "1 O at 1.805, 1 O at 1.967, 2 O at 2.001, 1 O at 2.043", "bader_charge_e": 1.94}], "structure": {"cell_ang": [[6.323, 0.0, 0.0], [0.613, 6.538, 0.0], [0.0, 0.0, 29.2]], "atoms_ang": ["O -9.424 4.634 6.272", "O -1.343 2.542 6.293", "O -5.805 0.325 6.139", "Ga -0.235 3.815 6.863", "Ga -7.366 0.715 6.957", "Ga -3.118 2.994 7.055", "Ga -10.694 -0.377 6.988", "O -5.057 2.954 7.514", "O -9.308 0.959 7.370", "O -1.173 -1.185 7.696", "O -8.790 3.215 8.858", "O -0.602 1.112 8.868", "O -4.858 -0.903 8.796", "Ga 0.761 2.369 9.201", "Ga -6.670 -0.890 9.434", "Ga -2.409 1.456 9.622", "Ga -9.869 -1.763 9.743", "O -4.263 1.482 10.136", "O -8.533 -0.509 10.171", "O -0.321 -2.688 10.189", "O -8.013 1.758 11.387", "O 0.160 -0.397 11.382", "O -4.092 -2.412 11.404", "Ga 1.447 0.900 11.777", "Ga -5.943 -2.367 11.984", "Ga -1.680 -0.037 12.130", "Ga -9.090 -3.291 12.350", "O -3.534 0.035 12.691", "O -7.794 -1.997 12.731", "O 0.387 -4.153 12.757", "O -7.287 0.283 13.912", "O 0.893 -1.874 13.939", "O -3.366 -3.905 13.979", "Ga 2.190 -0.580 14.320", "Ga -5.222 -3.851 14.543", "Ga -0.945 -1.506 14.680", "Ga -8.357 -4.778 14.904", "O -2.801 -1.452 15.245", "O -7.061 -3.484 15.285", "O 1.120 -5.640 15.311", "O -6.554 -1.204 16.466", "O 1.627 -3.361 16.493", "O -2.633 -5.392 16.533", "Ga 2.923 -2.067 16.874", "Ga -4.493 -5.338 17.095", "Ga -0.215 -2.995 17.229", "Ga -7.636 -6.279 17.467", "O -2.072 -2.933 17.814", "O -6.342 -4.976 17.833", "O 1.869 -7.119 17.868", "O -5.804 -2.701 19.006", "O 2.350 -4.840 19.039", "O -1.906 -6.922 19.089", "Ga 3.644 -3.552 19.442", "Ga -3.747 -6.764 19.669", "Ga 0.476 -4.487 19.763", "Ga -6.910 -7.803 20.033", "O -1.334 -4.363 20.377", "O -5.625 -6.465 20.340", "O 2.482 -8.605 20.444", "O -5.096 -4.306 21.556", "O 3.255 -6.301 21.562", "O -0.931 -8.382 21.743", "Ga 4.432 -4.893 22.113", "Ga -2.773 -8.139 22.121", "Ga 0.904 -6.119 22.263", "Ga -5.183 -9.277 22.224", "O -0.622 -5.672 23.108", "O -4.678 -7.694 22.953", "O 2.970 -9.877 22.733"]}}, "notes_on_the_results": {"doubts": ["One of the structures that were tried didn't converge, or ran out of time, so a lower one may have been missed."]}, "run_times": ["r²SCAN relaxation of the crystal, in VASP (10 atoms): 668 s on 32 vCPUs (AMD EPYC).", "a search of cuts and their faces on the learned potential PET-MAD (70 atoms): 1,207 s on 16 vCPUs (Intel Xeon).", "r²SCAN relaxation of a slab, in VASP, 2 runs (70 atoms): 2,249 to 8,622 s each on 32 vCPUs (AMD EPYC).", "r²SCAN relaxation of a slab, from a shake, in VASP (70 atoms): 3,927 s on 32 vCPUs (Intel Xeon).", "r²SCAN single point of a slab, in VASP, 5 runs (70 atoms): 1,973 to 5,389 s each on 32 vCPUs (AMD EPYC, Intel Xeon).", "r²SCAN single point of the closed cell, in VASP, 2 runs (70 atoms): 1,507 to 1,514 s each on 32 vCPUs (AMD EPYC, Intel Xeon).", "r²SCAN single point of a partly opened cut, in VASP, 10 runs (70 atoms): 667 to 2,325 s each on 32 vCPUs (AMD EPYC, Intel Xeon).", "PBEsol relaxation of the crystal, in VASP (10 atoms): 133 s on 32 vCPUs (AMD EPYC).", "PBEsol single point of the closed cell, in VASP (70 atoms): 386 s on 32 vCPUs (AMD EPYC).", "PBEsol single point of a slab, in VASP, 2 runs (70 atoms): 1,016 to 1,163 s each on 32 vCPUs (AMD EPYC).", "PBEsol single point of a partly opened cut, in VASP (70 atoms): 351 s on 32 vCPUs (AMD EPYC).", "r²SCAN+rVV10 single point of the closed cell, in VASP (70 atoms): 946 s on 32 vCPUs (AMD EPYC).", "r²SCAN+rVV10 single point of a slab, in VASP, 2 runs (70 atoms): 4,058 to 5,123 s each on 32 vCPUs (Intel Xeon).", "r²SCAN+rVV10 single point of a partly opened cut, in VASP (70 atoms): 1,383 s on 32 vCPUs (AMD EPYC).", "HSE06 single point of the closed cell, in VASP (70 atoms): 9,174 s on 32 vCPUs (AMD EPYC).", "HSE06 single point of a slab, in VASP (70 atoms): 18,903 s on 32 vCPUs (AMD EPYC).", "r²SCAN phonons and stiffness of the unstrained crystal, in VASP (30 atoms): 4,075 s on 32 vCPUs (Intel Xeon)."]}